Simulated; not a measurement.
{"title": "Ordered monolayers of R–PO(OH)₂ (R = octadecyl) on bare Re(0001)", "method": "Plane-wave PAW DFT in VASP 6.6.1, at 0 K with no vibrations. rev-vdW-DF2 relaxed the structures, and r²SCAN+rVV10, optB88-vdW and BEEF-vdW are single points on those. The three vdW-DFs use VASP's recommended PAW datasets at 500 eV, and r²SCAN+rVV10 harder ones at 600 eV. The single points have real-space projectors, a dipole correction and on a metal a finer mesh of k-points than the relaxations. Smearing is Gaussian, of 0.15 eV on a metal and otherwise 0.03, and energies are extrapolated to none. At each density, rigid molecules with extended chains were packed from random starts, the learned potential PET-MAD-S with D3 relaxed and varied the best of those, and DFT relaxed the lowest few. The free molecule is the lowest of up to four conformers, with its chain extended. A second search on the potential began from the lowest arrangements of the heads and their protons that it had found with ethyl tails.", "known_errors": "This kind of calculation missed our marks against measured monolayers, each of which was compared at its measured density, or else at the one with the lowest energy per molecule. For 33 layers the change of work function was off by 0.5 to 0.6 eV (69 to 87%, by the functional), mostly too negative, which is about as poor as guessing one value. Only 8 of those were measured from a clean face, and there rev-vdW-DF2 was off by 0.4 eV (56%). The tilts of 22 were off by 23° (109%), mostly too large. The thicknesses of 13 were off by 18%, and the densities of 18 by 19%, both mostly too small. The energies are unchecked. A second, harder search of 55 random layers found a packing over 0.1 eV lower for 3 of them, by up to 0.3 eV (16%). It moved their changes of work function, which depend strongly on the packing, by about 0.14 eV (12%) on average, and by up to 1.6 eV. Finer k-points moved 16 layers' energies by at most 0.02 eV (0.3% on average). The layer is a perfect crystal with at most three molecules in its cell, on a flat face. So small a cell can space the heads unevenly, which overstates a layer's crowding. A real layer has disordered chains, domains and pinholes, and may rebuild the face, as thiolates do on Cu, Ag and Au by binding adatoms. The search started from the stated form of the head, with acidic protons free to move, so another form may be lower. No barrier to forming the layer, or to its falling apart, was calculated. The energies leave out the entropy that a gas loses on binding, and any solvent, so they don't by themselves say which density forms. ", "face": {"name": "bare Re(0001)", "made": "The slab was cut from the bulk crystal, with 4 atomic layers. The lowest 2 are held at the bulk's places. It keeps the lattice constants of r²SCAN+rVV10, and was relaxed again in each layer's own cell."}, "molecule": {"formula": "C₁₈H₃₉O₃P", "smiles": "OP(=O)(O)CCCCCCCCCCCCCCCCCC", "R": "octadecyl"}, "equation": "R–PO(OH)₂ → RPO₃H* + ½ H₂", "notation": "* marks what is on the face, and a negative energy is downhill from the clean face and the gas. A tilt is from the face's normal, and the thickness runs from the clean face's highest atom to each molecule's highest, both other than H, and is averaged over the cell's molecules. The change of work function is that of the vacuum level over the face, against that under the slab.", "layers": [{"molecules_per_nm²": 5.08, "area_per_molecule_Å²": 19.7, "molecules_in_the_cell": 1, "k_points": "10×10", "energy_of_the_equation_per_molecule_eV": {"rev-vdW-DF2": -3.68, "r²SCAN+rVV10": -3.96, "optB88-vdW": -4.37, "BEEF-vdW": -2.58}, "energy_per_area_in_rev-vdW-DF2_eV_per_nm²": -18.7, "change_of_work_function_eV": {"rev-vdW-DF2": -2.72, "r²SCAN+rVV10": -2.74, "optB88-vdW": -2.66, "BEEF-vdW": -2.56}, "work_function_of_the_clean_slab_eV": {"rev-vdW-DF2": 5.25, "r²SCAN+rVV10": 5.17, "optB88-vdW": 5.25, "BEEF-vdW": 5.23}, "tilt_of_each_tail_degrees": [31], "thickness_Å": 22.9, "gauche_bonds_within_the_cell's_tails": 0, "each_molecule's_bonds_to_the_face_Å": ["O–Re 2.19, O–Re 2.22, O–Re 2.43"], "packings_relaxed_with_the_potential": 211, "DFT's_other_packings_above_it_eV_per_molecule": [0.0, 0.02, 0.02]}, {"molecules_per_nm²": 4.36, "area_per_molecule_Å²": 22.9, "molecules_in_the_cell": 2, "k_points": "4×9", "energy_of_the_equation_per_molecule_eV": {"rev-vdW-DF2": -3.76, "r²SCAN+rVV10": -4.05, "optB88-vdW": -4.43, "BEEF-vdW": -2.81}, "energy_per_area_in_rev-vdW-DF2_eV_per_nm²": -16.4, "change_of_work_function_eV": {"rev-vdW-DF2": -2.56, "r²SCAN+rVV10": -2.6, "optB88-vdW": -2.5, "BEEF-vdW": -2.39}, "work_function_of_the_clean_slab_eV": {"rev-vdW-DF2": 5.28, "r²SCAN+rVV10": 5.17, "optB88-vdW": 5.26, "BEEF-vdW": 5.24}, "tilt_of_each_tail_degrees": [42, 41], "thickness_Å": 20.4, "gauche_bonds_within_the_cell's_tails": 0, "each_molecule's_bonds_to_the_face_Å": ["O–Re 2.19, O–Re 2.19, O–Re 2.41", "O–Re 2.25, O–Re 2.28, O–Re 2.45"], "packings_relaxed_with_the_potential": 239, "DFT's_other_packings_above_it_eV_per_molecule": [0.08, 0.08, 0.14]}, {"molecules_per_nm²": 3.81, "area_per_molecule_Å²": 26.2, "molecules_in_the_cell": 1, "k_points": "8×9", "energy_of_the_equation_per_molecule_eV": {"rev-vdW-DF2": -3.68, "r²SCAN+rVV10": -3.92, "optB88-vdW": -4.34, "BEEF-vdW": -2.98}, "energy_per_area_in_rev-vdW-DF2_eV_per_nm²": -14.0, "change_of_work_function_eV": {"rev-vdW-DF2": -2.48, "r²SCAN+rVV10": -2.53, "optB88-vdW": -2.43, "BEEF-vdW": -2.33}, "work_function_of_the_clean_slab_eV": {"rev-vdW-DF2": 5.27, "r²SCAN+rVV10": 5.18, "optB88-vdW": 5.26, "BEEF-vdW": 5.24}, "tilt_of_each_tail_degrees": [47], "thickness_Å": 18.9, "gauche_bonds_within_the_cell's_tails": 0, "each_molecule's_bonds_to_the_face_Å": ["O–Re 2.20, O–Re 2.24, O–Re 2.50"], "packings_relaxed_with_the_potential": 240, "DFT's_other_packings_above_it_eV_per_molecule": [0.03, 0.11, 0.17]}], "between_the_densities": {"molecules_per_nm²_with_the_lowest_energy_per_molecule": {"rev-vdW-DF2": 4.36, "r²SCAN+rVV10": 4.36, "optB88-vdW": 4.36, "BEEF-vdW": 3.81}, "one_density_is_within_0.05_eV_of_the_lowest_in_every_method": false, "energy_of_each_added_molecule_eV": {"from 3.81 to 4.36 per nm²": {"rev-vdW-DF2": -4.3, "r²SCAN+rVV10": -5.0, "optB88-vdW": -5.1, "BEEF-vdW": -1.7}, "from 4.36 to 5.08 per nm²": {"rev-vdW-DF2": -3.2, "r²SCAN+rVV10": -3.4, "optB88-vdW": -4.0, "BEEF-vdW": -1.2}}, "note": "An added molecule's energy is a small difference between two layers, which magnifies their errors several times."}, "structure_of_one_layer": {"molecules_per_nm²": 5.08, "cell_Å": [[-0.0, 4.766, 0.0], [-4.127, -2.383, 0.0], [0.0, 0.0, 54.0]], "atoms_Å": ["Re 0.00 1.59 1.00 held", "Re -2.75 -1.59 3.23 held", "Re -0.01 1.60 5.54", "Re -2.76 3.19 7.62", "Re -2.75 1.59 1.00 held", "Re -1.38 0.79 3.23 held", "Re -2.76 1.59 5.53", "Re -1.38 0.80 7.66", "Re -1.38 -0.79 1.00 held", "Re 0.00 3.18 3.23 held", "Re -1.38 3.98 5.53", "Re -4.14 0.80 7.65", "O -0.13 3.20 9.87", "P -1.25 2.30 10.38", "O -1.30 0.87 9.85", "O -2.69 2.99 10.05", "C -1.10 2.22 12.17", "C -2.15 1.35 12.87", "C -1.75 1.03 14.31", "C -2.74 0.14 15.06", "C -2.26 -0.21 16.47", "C -3.21 -1.12 17.24", "C -2.69 -1.49 18.62", "C -3.62 -2.41 19.42", "C -3.05 -2.77 20.80", "C -3.96 -3.68 21.62", "C -3.37 -4.04 22.98", "C -4.26 -4.96 23.82", "C -3.65 -5.30 25.18", "C -4.52 -6.21 26.04", "C -3.89 -6.53 27.40", "C -4.75 -7.41 28.30", "C -4.10 -7.68 29.66", "C -4.98 -8.51 30.59", "H -3.44 2.31 10.10", "H -0.10 1.79 12.34", "H -1.09 3.24 12.58", "H -3.14 1.86 12.85", "H -2.28 0.42 12.29", "H -0.76 0.54 14.30", "H -1.61 1.97 14.87", "H -3.72 0.64 15.11", "H -2.90 -0.79 14.49", "H -1.27 -0.70 16.40", "H -2.10 0.72 17.05", "H -4.20 -0.62 17.33", "H -3.40 -2.04 16.65", "H -2.50 -0.57 19.20", "H -1.70 -1.99 18.52", "H -3.81 -3.33 18.85", "H -4.60 -1.91 19.54", "H -2.86 -1.84 21.37", "H -2.07 -3.25 20.67", "H -4.94 -3.19 21.76", "H -4.16 -4.61 21.05", "H -2.38 -4.52 22.84", "H -3.17 -3.11 23.55", "H -4.46 -5.88 23.26", "H -5.24 -4.47 23.97", "H -3.43 -4.37 25.73", "H -2.66 -5.79 25.02", "H -5.50 -5.73 26.20", "H -4.73 -7.15 25.50", "H -2.91 -7.02 27.23", "H -3.66 -5.59 27.92", "H -4.96 -8.37 27.79", "H -5.73 -6.93 28.45", "H -3.14 -8.20 29.50", "H -3.85 -6.72 30.14", "H -5.93 -7.99 30.81", "H -5.23 -9.49 30.14", "H -4.48 -8.71 31.55"]}, "run_times": ["rev-vdW-DF2 relaxation of a molecule in VASP, with the learned potential PET-MAD-S choosing the steps, 3 runs (61 atoms): 573 to 789 s each on 32 vCPUs (AMD EPYC).", "single points of a molecule in VASP, in rev-vdW-DF2, optB88-vdW, BEEF-vdW (61 atoms): 480 s on 32 vCPUs (AMD EPYC).", "single points of a molecule in VASP, in r²SCAN+rVV10 (61 atoms): 666 s on 32 vCPUs (Intel Xeon).", "rev-vdW-DF2 relaxation of a molecule in VASP, with the learned potential PET-MAD-S choosing the steps (2 atoms): 160 s on 8 vCPUs (AMD EPYC).", "single points of a molecule in VASP, in rev-vdW-DF2, optB88-vdW, BEEF-vdW (2 atoms): 206 s on 8 vCPUs (AMD EPYC).", "single points of a molecule in VASP, in r²SCAN+rVV10 (2 atoms): 183 s on 8 vCPUs (AMD EPYC).", "search over packings with the learned potential PET-MAD-S and D3, 12 runs (24 to 76 atoms): 121 to 840 s each on 16 vCPUs (AMD EPYC).", "rev-vdW-DF2 relaxation in VASP, with the learned potential PET-MAD-S choosing the steps, 13 runs (72 to 148 atoms): 1,666 to 32,604 s each on 32 vCPUs (AMD EPYC, Intel Xeon).", "rev-vdW-DF2 relaxation in VASP, with the learned potential PET-MAD-S choosing the steps, 7 runs (12 to 28 atoms): 445 to 2,162 s each on 16 vCPUs (AMD EPYC, Intel Xeon).", "single points in VASP, in rev-vdW-DF2, optB88-vdW, BEEF-vdW, 4 runs (72 to 148 atoms): 2,915 to 6,360 s each on 32 vCPUs (AMD EPYC, Intel Xeon).", "single points in VASP, in r²SCAN+rVV10, 6 runs (12 to 148 atoms): 2,012 to 6,760 s each on 32 vCPUs (AMD EPYC, Intel Xeon).", "single points in VASP, in rev-vdW-DF2, with spin, 3 runs (72 to 148 atoms): 994 to 3,250 s each on 32 vCPUs (AMD EPYC, Intel Xeon).", "single points in VASP, in rev-vdW-DF2, optB88-vdW, BEEF-vdW, 4 runs (12 to 28 atoms): 2,371 to 5,336 s each on 16 vCPUs (AMD EPYC, Intel Xeon).", "search over packings with the learned potential PET-MAD-S and D3, 6 runs (52 to 148 atoms): 249 to 1,243 s each on 32 vCPUs (AMD EPYC, Intel Xeon)."]}